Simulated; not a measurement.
{"reaction": "WBr5 + Al(N(CH3)2)3 → W(N(CH3)2)Br4 + Al(N(CH3)2)2Br", "what": "Exchange of ligands in the gas: Br on W changes places with N(CH3)2 on the Al of Al(N(CH3)2)3.", "about": "One reaction of two uncharged molecules in the gas. The first is a precursor for atomic layer or chemical vapour deposition, a fragment of one or the product of its earlier exchanges, and the other a co-reactant, etchant, by-product or radical that it may meet. Such reactions run where doses overlap, and are only analogues of those on a surface. The reaction was listed by rule, so the same pair may react faster in another way, and its molecules may never have been made. Each is taken as a monomer, though some, such as BH3 and many of Al's, dimerise. Formulas show which atoms are joined, and no multiple bonds.", "method": {"program": "PySCF 2.15.1, in Gaussian basis sets with density fitting. Elements beyond Kr have scalar-relativistic core potentials, and lighter ones no relativity.", "search": "The learned potential OrbMol-v2 searched each molecule's shapes, conformers and spins. It sought the path from random guesses with the bonds half made, and by drawing the free molecules together, and followed each saddle down on both sides. Isomers of one complex are taken to interconvert freely.", "structures": "The lowest few forms of each molecule and the lowest path's saddles were relaxed in ωB97X-D3(BJ), in def2-TZVP with def2-SVP on C and H. So were that path's intermediates, and the reactants' complex and the deepest one where the potential binds them by over 34 kJ/mol, in one whole spin. That functional also gave the harmonic vibrations (by finite differences), the dipoles, the Mayer bond orders and the Hirshfeld charges, whose free atoms are spherical, spin-restricted Hartree–Fock ones.", "energies": "Single points on those structures in def2-TZVPD, with no counterpoise correction. ωB97M-V is the main method, and each molecule has the spin that is lowest in it. Open shells are unrestricted, and so is a singlet saddle, pair's complex or molecule with a partly filled d shell, where ωB97X-D3(BJ) finds that lower. Those states were tested for stability only in that functional, from which the others start. The d⁰ molecules of Cr, Ru and Os were tested too, unless a doubt says otherwise, but are taken as open shells only where all four functionals prefer that by 8 kJ/mol or more, since exact exchange favours it. Other singlet molecules are restricted and untested. r²SCAN has no exact exchange, and usually puts barriers too low. Spin–orbit coupling is left out, but for the levels of free O, OH and halogen atoms, which are from separate first-order PBE0 runs in our DFT code.", "thermal_terms": "Ideal gases at 1 bar, of rigid rotors with unscaled harmonic vibrations, each in one conformer. The entropy of modes under about 100 cm⁻¹ is damped by Grimme's formula. All the methods share these terms."}, "known_errors": ["Against measurements on small molecules, ωB97M-V missed three of our five marks. Its reaction enthalpies are off by 7 kJ/mol on average (8%) in 27 cases with no transition metal, which passed, and by 20 (24%) in 14 with one, which missed. Its 16 rates of abstraction are off threefold on average, which passed. Its 12 other rates are off twentyfold, and their changes between like cases by 106%, which missed. The worst are its only two of transition metals: Ti(NMe2)4 with NH3 is ten million times too slow, for no known reason, and Fe(CO)4 with H2, which changes spin, 20,000 times too fast. Its 20 activation energies are off by 7 kJ/mol (42%), which missed. In that order CCSD(T), which lacks that Ti case, is off by 6%, 16%, elevenfold, eightfold and 21%. Four more cases have no calculated rate. Nearly all the rates are of silanes and germanes, and none is of Mo, W, Ru, Rh or Ir, nor of an exchange between centres, a silylation, an addition to an oxo or a transfer of O.", "In 47 random cases with a rate, most of them small, a separate search from other random starts gave one over ten times higher in 1 (2%), by 300,000 times, and over ten times lower in 2.", "DFT refines only the potential's lowest saddle for a stage, unless that fails. "], "molecules": {"WBr5": {"spin": "doublet", "reacting_bonds": ["W–Br 2.39 Å, order 1.20"], "charges_e": ["W +0.39"], "dipole_D": 1.19, "symmetry_number": 2}, "Al(N(CH3)2)3": {"spin": "singlet", "reacting_bonds": ["Al–N 1.78 Å, order 1.11"], "charges_e": ["Al +0.58"], "dipole_D": 0.0, "symmetry_number": 6}, "W(N(CH3)2)Br4": {"spin": "doublet", "reacting_bonds": ["W–N 1.85 Å, order 1.39"], "charges_e": ["W +0.45"], "dipole_D": 5.65, "symmetry_number": 2}, "Al(N(CH3)2)2Br": {"spin": "singlet", "reacting_bonds": ["Al–Br 2.26 Å, order 1.12"], "charges_e": ["Al +0.54"], "dipole_D": 2.36, "symmetry_number": 2}}, "reaction_enthalpy_at_298_K_kJ_mol": {"ωB97M-V": -119.5, "PW6B95-D3(BJ)": -106.6, "PBE0-D3(BJ)": -113.0, "r²SCAN-D4": -108.2, "range": "12.9 kJ/mol, 12% of their mean size", "signs": "agree"}, "of_which_zero_point_kJ_mol": 1.6, "reaction_entropy_at_298_K_J_mol_K": 22.9, "ωB97M-V_reaction_free_energy_at_1_bar_kJ_mol": {"100 °C": -127.8, "200 °C": -129.8, "300 °C": -131.8, "400 °C": -133.7}, "paths": [{"whole_spin": "doublet", "tries": 248, "path": "The lowest that one search found, which DFT didn't confirm whole, so it has no rate. A lower one may exist.", "another_search": "Those tries were in two searches, of which the other gave a path that DFT didn't confirm whole.", "stages": [{"no_barrier": "On the potential the free reactants can fall together into an intermediate with both the old and the new bonds with no barrier. ωB97X-D3(BJ) single points at 22 places on that approach, from +6 to -187 kJ/mol over those molecules in their lowest spins, show none over 4 kJ/mol, though one between two of them wouldn't show, and that functional and basis tend to bind more than ωB97M-V does."}, {"no_saddle_in_DFT": "The potential has one between an intermediate with both the old and the new bonds and the products' complex. Its run crashed, or ran out of time or memory."}], "lowest_complexes_found": [{"what": "the products' complex", "enthalpy_over_the_free_reactants_at_298_K_kJ_mol": {"ωB97M-V": -188.4, "PW6B95-D3(BJ)": -190.1, "PBE0-D3(BJ)": -186.1, "r²SCAN-D4": -171.6, "range": "18.5 kJ/mol, 10% of their mean size", "signs": "agree"}, "entropy_at_298_K_J_mol_K": -191.7, "parting": ["W–Br 2.64 Å, order 0.63", "Al–N 3.61 Å, order 0.00"], "forming": ["W–N 1.91 Å, order 1.36", "Al–Br 2.41 Å, order 0.64"], "other_bonds_between_the_two": ["Br–Al 2.41 Å, order 0.65"], "charge_on_the_first_reactants_atoms_e": -0.07, "spin_on_them": 1.05}, {"what": "an intermediate with both the old and the new bonds", "enthalpy_over_the_free_reactants_at_298_K_kJ_mol": {"signs": "agree"}, "entropy_at_298_K_J_mol_K": -214.3, "parting": ["W–Br 2.64 Å, order 0.64", "Al–N 2.00 Å, order 0.57"], "forming": ["W–N 2.18 Å, order 0.66", "Al–Br 2.41 Å, order 0.62"], "charge_on_the_first_reactants_atoms_e": 0.05, "spin_on_them": 0.98}, {"what": "the reactants' complex", "enthalpy_over_the_free_reactants_at_298_K_kJ_mol": {"ωB97M-V": -33.6, "PW6B95-D3(BJ)": -42.5, "PBE0-D3(BJ)": -39.7, "r²SCAN-D4": -46.9, "range": "13.3 kJ/mol, 33% of their mean size", "signs": "agree"}, "entropy_at_298_K_J_mol_K": -176.3, "parting": ["W–Br 2.47 Å, order 0.95", "Al–N 1.79 Å, order 1.09"], "forming": ["W–N 4.11 Å, order 0.00", "Al–Br 2.90 Å, order 0.21"], "charge_on_the_first_reactants_atoms_e": 0.23, "spin_on_them": 0.99}]}], "doubts": ["An open 5d shell has strong spin–orbit coupling, which is left out, and can move these energies by tens of kJ/mol."], "run_times": ["search over shapes, conformers and spins, with the learned potential OrbMol-v2, 3 runs (6 to 20 atoms): 16 to 68 s each on 4 vCPUs (AMD EPYC, Intel Xeon).", "ωB97X-D3(BJ) relaxations and vibrations, and single points in four functionals, in PySCF, 3 runs (6 to 28 atoms): 1,302 to 6,955 s each on 16 vCPUs (AMD EPYC, Intel Xeon).", "search over shapes, conformers and spins, with the learned potential OrbMol-v2 (28 atoms): 123 s on 16 vCPUs (AMD EPYC).", "ωB97X-D3(BJ) relaxations and vibrations, and single points in four functionals, in PySCF (20 atoms): 1,232 s on 8 vCPUs (AMD EPYC).", "search for a reaction's path, with the learned potential OrbMol-v2, 2 runs (34 atoms): 2,500 to 2,506 s each on 16 vCPUs (AMD EPYC).", "ωB97X-D3(BJ) saddle search and vibrations, and single points in four functionals, in PySCF (34 atoms): 50,592 s on 32 vCPUs (Intel Xeon).", "a saddle search in PySCF, with no result as it passed its time limit, 2 runs: 60,004 s each on 32 vCPUs (AMD EPYC, Intel Xeon).", "a saddle search in PySCF, with no result as it passed its time limit: 60,004 s on 60 vCPUs (AMD EPYC).", "ωB97X-D3(BJ) relaxation of a complex, its vibrations, and single points in four functionals, in PySCF, 5 runs (34 atoms): 33,824 to 49,859 s each on 32 vCPUs (AMD EPYC, Intel Xeon).", "a repeat in ωB97X-V in PySCF, with no result as it passed its time limit: 60,004 s on 32 vCPUs (Intel Xeon).", "ωB97X-D3(BJ) single points along a path, in PySCF (34 atoms): 15,446 s on 32 vCPUs (AMD EPYC).", "a complex's relaxation in PySCF, with no result as it passed its time limit: 60,004 s on 32 vCPUs (AMD EPYC).", "ωB97X-D3(BJ) relaxation of a complex, its vibrations, and single points in four functionals, in PySCF (34 atoms): 27,998 s on 60 vCPUs (AMD EPYC)."]}